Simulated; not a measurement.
{"formula": "TiNb5Rh6", "space_group": "Immm", "property": "Bader charges", "method": {"name": "r²SCAN, with Bader's analysis of the density", "program": "our DFT code", "known_error": "In our tests on over 100 crystals, our DFT code's and VASP's mean charges of an element differed by 0.01 e in the median, and by about 0.3 e at most, in perchlorates, where our DFT code's match a calculation with all the electrons."}, "notes": ["Sites are numbered by element in the order of the structure's list, and are given only where an element's atoms differ by 0.05 e or more.", "A Bader charge is not an oxidation state: in a salt it's usually smaller, and in an alloy it also counts how the atoms share the space.", "Our own script averages the atoms' charges, and gives any maximum of the density on a bond between two like atoms of a non-metal or metalloid to those atoms.", "Electrons between the atoms, as in an electride, count as an atom's unless the density has a maximum there."], "values": {"mean_charges_e": {"Ti": 1.51, "Nb": 1.06, "Rh": -1.13}, "charges_of_unlike_sites_e": {"Nb1": 0.89, "Nb2": 0.96, "Nb3": 1.24}, "mean_basin_volumes_Å3": {"Ti": 8.9, "Nb": 13.7, "Rh": 18.3}}, "structure": {"cell": {"a": 4.233, "b": 7.212, "c": 12.235}, "sites": [["Ti", "2a", 0, 0, 0], ["Nb", "2d", 0.5, 0, 0.5], ["Nb", "4i", 0, 0, 0.357], ["Nb", "4j", 0.5, 0, 0.1939], ["Rh", "4h", 0, 0.2928, 0.5], ["Rh", "8l", 0, 0.2239, 0.1654]], "relaxed_in": "r²SCAN", "starting_structure": "a guess, made by putting other elements into another crystal's structure, and relaxing or resizing it with learned potentials"}, "ground_state": {"method": "r²SCAN", "program": "our DFT code", "energy_above_hull_meV_per_atom": 0, "magnetic_order": "none"}, "run_times": {"this_property": ["Our DFT code, r²SCAN single point with Bader charges (12 atoms, 480 k-points): 46 s on 4 vCPUs (AMD EPYC)."]}}